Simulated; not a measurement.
{"material": "P6₃/mmc K₃P(0001) on P6₃/mmc SrIn₂P₂(0001)", "family": "junctions of semiconductors and insulators", "design": {"substrate": "SrIn2P2", "film": "K3P", "fit": 1}, "method": "One abrupt interface between two stoichiometric slabs in vacuum, at 0 K, with the film strained to the substrate. Indices are on the axes of each space group's standard setting. Each crystal was relaxed beforehand in r²SCAN+rVV10 in VASP. The learned potential PET-MAD ranked its faces and endings, and with D3 chose the arrangement, and but for magnetic metals and some other magnets set the film's thinning and inner displacements and each slab's far face, which DFT holds as they are. r²SCAN+rVV10 in our DFT code (PAW, 480 eV, dipole correction) relaxed up to 6 Å on each side of the interface, and the same atoms of each slab alone, for up to three pairs of endings. The values are those of the pair with the highest work of separation less the cost of its two cuts, which is the potential's less what the bare slabs gain in DFT. Band edges are those of the unstrained bulk crystals in HSE06, plus any spin–orbit shift from r²SCAN in VASP, lined up by the atoms' potentials in each slab's middle, and followed to the interface along any field there.", "check_against_measurements": {"summary": "The valence offsets were compared with published measurements on 103 pairs, whatever face was measured, and the conduction offsets on 40, many of them derived from measured gaps. They were 0.91 and 0.93 eV off (root mean square). Half of the valence offsets were within 0.38 eV, but 19 missed by over 1 eV, and the worst by 3.9 eV. Sorted afterwards, those with a face that is said to be made neutral by a partly filled plane, or with a warning of a field, did no better than predicting no change, and those with a gap of over 6 eV were about 1.2 eV off. The work and the dipole are unchecked. About a fifth of the library was added after this comparison: most of its magnets, ordered alloys and semimetals, every crystal of over 24 atoms, and those with Pr, Nd or a noble gas.", "properties": {"valence offset": {"bar": "missed, with a mean error in a change of 0.92 eV, against a bar of 0.35 and 1.76 for predicting no change", "least_change_taken_as_resolved": "0.95 eV"}, "conduction offset": {"bar": "missed, with a mean error in a change of 0.70 eV, against a bar of 0.35 and 1.42 for predicting no change", "least_change_taken_as_resolved": "0.95 eV"}}}, "warnings": ["Nothing tests how far the two crystals would react in time, or whether this interface could be grown. Other faces, endings or oxygen contents can give very different values."], "caution": "Some of these results are doubtful; see the notes after them.", "substrate": {"formula": "SrIn2P2", "space_group": "P6_3/mmc", "lattice_lengths_A": [4.108, 4.108, 17.88], "face": "(0001)", "cells_in_the_ending": 1, "outer_planes_before_relaxing": "In, P at 1.1 Å", "on_the_relaxed_bare_face": "each element's outermost atom lies at a depth of 0.0 Å for In, 1.5 Å for P and 3.6 Å for Sr", "hse06_gap_eV": 1.0, "r2scan_rvv10_gap_without_spin_orbit_coupling_eV": 0.78, "spin_orbit_coupling_included": true, "bare_ionisation_energy_eV": 4.65, "bare_electron_affinity_eV": 3.64}, "film": {"formula": "K3P", "space_group": "P6_3/mmc", "lattice_lengths_A": [5.642, 5.642, 9.967], "face": "(0001)", "cells_in_the_ending": 1, "outer_planes_before_relaxing": "K, KP at 1.7 Å", "on_the_relaxed_bare_face": "each element's outermost atom lies at a depth of 0.0 Å for K and 1.7 Å for P", "note": "The lattice lengths are the unstrained crystal's, and the bare levels the strained film's.", "hse06_gap_eV": 0.87, "r2scan_rvv10_gap_without_spin_orbit_coupling_eV": 0.59, "spin_orbit_coupling_included": false, "bare_ionisation_energy_eV": 2.21, "bare_electron_affinity_eV": 1.33}, "fit": "4 cells of K₃P(0001) on 7 of SrIn₂P₂(0001), with [1-210] along [5-4-10], in 102.3 Å² and 185 atoms; the film is strained by −3.7% and −3.7% in the plane and +1.6% along its normal", "values": {"valence_offset_eV": -0.39, "conduction_offset_eV": -0.52, "work_of_separation_J_per_m2": 0.68, "shortest_distance_across_A": 3.27, "interface_dipole_eV": -2.83, "alignment": "staggered (type II), with the lower conduction edge in K₃P and the higher valence edge in SrIn₂P₂"}, "standard_errors": {}, "definitions": {"valence_offset_eV": "The film's valence edge less the substrate's.", "conduction_offset_eV": "The film's conduction edge less the substrate's.", "work_of_separation_J_per_m2": "The energy to part the interface into two relaxed slabs, with the film still strained.", "shortest_distance_across_A": "The shortest distance between an atom of the substrate and one of the film.", "interface_dipole_eV": "How far joining raises the film's levels against the substrate's, from where a common vacuum level puts them."}, "search": ["the learned potential PET-MAD, with D3's dispersion, relaxed 32 placings, and has a work of separation of 0.75 J/m² for this one", "SrIn₂P₂ ends, before relaxing and in one cell of its face, in In, P at 1.1 Å", "K₃P ends, before relaxing and in one cell of its face, in K, KP at 1.7 Å"], "other_endings": [], "bonding": "shortest distance across 3.27 Å (K–In, the film's atom first); contacts within 1.17 times their covalent radii and 0.7 Å of both atoms' shortest: K–In 14.7 per nm² at 3.27–3.87 Å, K–P 1.0 per nm² at 3.62 Å", "structure": {"cell_A": [[-2.054, 10.672, 0.0], [-8.215, -7.115, 0.0], [0.0, 0.0, 64.0]], "symbols": "In P Sr P In In P Sr P In In P Sr P In In P Sr P In In P Sr P In In P Sr P In In P Sr P In In P Sr P In In P Sr P In In P Sr P In In P Sr P In In P Sr P In In P Sr P In In P Sr P In In P Sr P In In P Sr P In In P Sr P In In P Sr P In In P Sr P In In P Sr P In In P Sr P In K K P K K K P K K K P K K K P K K K P K K K P K K K P K K K P K K K P K K K P K K K P K K K P K K K P K K K P K K K P K K K P K K K P K K K P K K K P K K K P K", "substrate_atoms": 105, "positions_from_the_learned_potential_A": [[-4.11, -2.37, 6.58], [-6.16, -1.18, 7.79], [-6.16, -3.56, 9.72], [-4.11, -2.37, 11.7], [-6.16, -1.19, 12.84], [-6.16, -1.19, 15.61], [-4.11, -2.37, 16.75], [-6.16, -3.56, 18.7], [-6.16, -1.19, 20.64], [-4.11, -2.37, 21.78], [-4.11, -2.37, 24.55], [-6.16, -1.19, 25.69], [-6.19, -3.56, 27.7], [-4.16, -2.38, 29.51], [-6.03, -1.08, 30.91], [-6.16, 1.19, 6.58], [-8.22, 2.37, 7.79], [-8.21, 0.0, 9.72], [-6.16, 1.19, 11.7], [-8.22, 2.37, 12.84], [-8.22, 2.37, 15.61], [-6.16, 1.19, 16.75], [-8.22, 0.0, 18.7], [-8.22, 2.37, 20.64], [-6.16, 1.19, 21.78], [-6.16, 1.19, 24.55], [-8.22, 2.37, 25.69], [-8.16, 0.02, 27.7], [-6.09, 1.21, 29.5], [-8.0, 2.38, 30.86], [-2.05, 1.19, 6.58], [-4.11, 2.37, 7.79], [-4.11, 0.0, 9.72], [-2.05, 1.19, 11.7], [-4.11, 2.37, 12.84], [-4.11, 2.37, 15.61], [-2.05, 1.19, 16.75], [-4.11, 0.0, 18.7], [-4.11, 2.37, 20.64], [-2.05, 1.19, 21.78], [-2.05, 1.19, 24.55], [-4.11, 2.37, 25.69], [-4.1, -0.01, 27.69], [-2.06, 1.16, 29.54], [-4.08, 2.37, 30.88], [-4.11, 4.74, 6.58], [-6.16, 5.93, 7.79], [-6.16, 3.56, 9.72], [-4.11, 4.74, 11.7], [-6.16, 5.93, 12.84], [-6.16, 5.93, 15.61], [-4.11, 4.74, 16.75], [-6.16, 3.56, 18.7], [-6.16, 5.93, 20.64], [-4.11, 4.74, 21.78], [-4.11, 4.74, 24.55], [-6.16, 5.93, 25.69], [-6.16, 3.57, 27.69], [-4.16, 4.77, 29.67], [-6.38, 5.96, 30.86], [-8.22, 4.74, 6.58], [-8.22, -4.74, 7.79], [-8.21, -7.11, 9.72], [-8.22, 4.74, 11.7], [-8.22, -4.74, 12.84], [-8.22, -4.74, 15.61], [-8.22, 4.74, 16.75], [0.0, 0.0, 18.7], [-8.22, -4.74, 20.64], [-8.22, 4.74, 21.78], [-8.22, 4.74, 24.55], [-8.22, -4.74, 25.69], [-2.07, 10.66, 27.69], [-8.25, 4.71, 29.51], [-8.26, -4.94, 30.91], [-8.22, -2.37, 6.58], [-2.05, 5.93, 7.79], [-2.05, 3.56, 9.72], [-8.22, -2.37, 11.7], [-2.05, 5.93, 12.84], [-2.05, 5.93, 15.61], [-8.22, -2.37, 16.75], [-2.05, 3.56, 18.7], [-2.05, 5.93, 20.64], [-8.22, -2.37, 21.78], [-8.22, -2.37, 24.55], [-2.05, 5.93, 25.69], [-2.06, 3.51, 27.7], [-8.17, -2.42, 29.75], [-2.04, 5.96, 30.33], [-2.05, 8.3, 6.58], [-2.05, -1.18, 7.79], [-4.11, 7.12, 9.72], [-2.05, 8.3, 11.7], [-2.05, -1.19, 12.84], [-2.05, -1.19, 15.61], [-2.05, 8.3, 16.75], [-4.11, 7.11, 18.7], [-2.05, -1.19, 20.64], [-2.05, 8.3, 21.78], [-2.05, 8.3, 24.55], [-2.05, -1.19, 25.69], [-4.15, 7.15, 27.69], [-2.02, 8.36, 29.64], [-2.17, -1.2, 30.84], [-3.93, 0.9, 57.42], [-1.88, -1.47, 55.64], [-0.85, 1.49, 55.61], [-3.93, 0.9, 53.92], [-0.85, 1.49, 52.23], [-1.88, -1.47, 50.53], [-3.94, 0.9, 50.53], [-0.85, 1.49, 48.83], [-3.94, 0.9, 47.16], [-1.88, -1.47, 45.46], [-0.86, 1.49, 45.47], [-3.93, 0.9, 43.77], [-0.85, 1.49, 42.1], [-1.88, -1.47, 40.4], [-3.94, 0.9, 40.4], [-0.85, 1.49, 38.7], [-4.08, 1.02, 36.89], [-1.86, -1.47, 36.14], [-0.86, 1.49, 35.48], [-3.73, 0.27, 33.54], [-9.07, 2.68, 57.42], [-7.01, 0.31, 55.64], [-5.98, 3.27, 55.61], [-9.07, 2.68, 53.92], [-5.99, 3.27, 52.23], [-7.02, 0.31, 50.53], [-9.07, 2.68, 50.53], [-5.99, 3.27, 48.83], [-9.07, 2.68, 47.16], [-7.02, 0.3, 45.46], [-5.99, 3.27, 45.47], [-9.07, 2.68, 43.77], [-5.99, 3.27, 42.1], [-7.02, 0.31, 40.4], [-9.07, 2.68, 40.4], [-5.99, 3.27, 38.7], [-8.85, 2.71, 36.79], [-7.1, 0.66, 34.17], [-5.93, 3.24, 35.59], [-1.93, 9.95, 33.32], [-4.96, 6.23, 57.42], [-2.9, 3.86, 55.64], [-1.88, 6.82, 55.61], [-4.96, 6.24, 53.92], [-1.88, 6.83, 52.23], [-2.91, 3.87, 50.53], [-4.96, 6.24, 50.53], [-1.88, 6.83, 48.83], [-4.96, 6.23, 47.16], [-2.91, 3.86, 45.46], [-1.88, 6.83, 45.47], [-4.96, 6.24, 43.77], [-1.88, 6.83, 42.1], [-2.91, 3.87, 40.4], [-4.96, 6.24, 40.4], [-1.88, 6.83, 38.7], [-5.02, 6.03, 36.82], [-3.03, 3.78, 34.33], [-1.88, 6.84, 35.29], [-4.6, 7.09, 33.39], [-8.04, -2.66, 57.42], [-5.98, -5.03, 55.64], [-4.96, -2.07, 55.61], [-8.04, -2.66, 53.92], [-4.96, -2.06, 52.23], [-5.99, -5.03, 50.53], [-8.04, -2.65, 50.53], [-4.96, -2.06, 48.83], [-8.04, -2.66, 47.16], [-5.99, -5.03, 45.46], [-4.96, -2.07, 45.47], [-8.04, -2.66, 43.77], [-4.96, -2.06, 42.1], [-5.99, -5.03, 40.4], [-8.04, -2.65, 40.4], [-4.96, -2.06, 38.7], [-8.03, -2.64, 36.79], [-7.86, 5.47, 34.33], [-4.94, -2.1, 35.49], [-7.87, -2.6, 33.46]], "relaxed_positions_A": [[-4.11, -2.37, 6.58], [-6.16, -1.18, 7.79], [-6.16, -3.56, 9.72], [-4.11, -2.37, 11.7], [-6.16, -1.19, 12.84], [-6.16, -1.19, 15.61], [-4.11, -2.37, 16.75], [-6.16, -3.56, 18.7], [-6.16, -1.19, 20.64], [-4.11, -2.37, 21.78], [-4.11, -2.37, 24.55], [-6.16, -1.19, 25.69], [-6.17, -3.56, 27.64], [-4.13, -2.39, 29.48], [-6.0, -1.13, 30.86], [-6.16, 1.19, 6.58], [-8.22, 2.37, 7.79], [-8.21, 0.0, 9.72], [-6.16, 1.19, 11.7], [-8.22, 2.37, 12.84], [-8.22, 2.37, 15.61], [-6.16, 1.19, 16.75], [-8.22, 0.0, 18.7], [-8.22, 2.37, 20.64], [-6.16, 1.19, 21.78], [-6.16, 1.19, 24.55], [-8.22, 2.37, 25.69], [-8.19, 0.0, 27.66], [-6.09, 1.19, 29.51], [-8.05, 2.33, 30.81], [-2.05, 1.19, 6.58], [-4.11, 2.37, 7.79], [-4.11, 0.0, 9.72], [-2.05, 1.19, 11.7], [-4.11, 2.37, 12.84], [-4.11, 2.37, 15.61], [-2.05, 1.19, 16.75], [-4.11, 0.0, 18.7], [-4.11, 2.37, 20.64], [-2.05, 1.19, 21.78], [-2.05, 1.19, 24.55], [-4.11, 2.37, 25.69], [-4.1, -0.01, 27.63], [-2.09, 1.17, 29.56], [-4.13, 2.44, 30.81], [-4.11, 4.74, 6.58], [-6.16, 5.93, 7.79], [-6.16, 3.56, 9.72], [-4.11, 4.74, 11.7], [-6.16, 5.93, 12.84], [-6.16, 5.93, 15.61], [-4.11, 4.74, 16.75], [-6.16, 3.56, 18.7], [-6.16, 5.93, 20.64], [-4.11, 4.74, 21.78], [-4.11, 4.74, 24.55], [-6.16, 5.93, 25.69], [-6.16, 3.57, 27.65], [-4.14, 4.8, 29.65], [-6.3, 5.95, 30.78], [-8.22, 4.74, 6.58], [-8.22, -4.74, 7.79], [-8.21, -7.11, 9.72], [-8.22, 4.74, 11.7], [-8.22, -4.74, 12.84], [-8.22, -4.74, 15.61], [-8.22, 4.74, 16.75], [0.0, 0.0, 18.7], [-8.22, -4.74, 20.64], [-8.22, 4.74, 21.78], [-8.22, 4.74, 24.55], [-8.22, -4.74, 25.69], [-2.07, 10.65, 27.64], [-8.26, 4.7, 29.55], [-8.27, -4.86, 30.64], [-8.22, -2.37, 6.58], [-2.05, 5.93, 7.79], [-2.05, 3.56, 9.72], [-8.22, -2.37, 11.7], [-2.05, 5.93, 12.84], [-2.05, 5.93, 15.61], [-8.22, -2.37, 16.75], [-2.05, 3.56, 18.7], [-2.05, 5.93, 20.64], [-8.22, -2.37, 21.78], [-8.22, -2.37, 24.55], [-2.05, 5.93, 25.69], [-2.07, 3.56, 27.65], [-8.19, -2.38, 29.77], [-2.06, 5.99, 30.62], [-2.05, 8.3, 6.58], [-2.05, -1.18, 7.79], [-4.11, 7.12, 9.72], [-2.05, 8.3, 11.7], [-2.05, -1.19, 12.84], [-2.05, -1.19, 15.61], [-2.05, 8.3, 16.75], [-4.11, 7.11, 18.7], [-2.05, -1.19, 20.64], [-2.05, 8.3, 21.78], [-2.05, 8.3, 24.55], [-2.05, -1.19, 25.69], [-4.11, 7.13, 27.64], [-2.01, 8.32, 29.59], [-2.11, -1.23, 30.78], [-3.93, 0.94, 57.26], [-1.87, -1.43, 55.47], [-0.84, 1.53, 55.45], [-3.93, 0.95, 53.76], [-0.85, 1.54, 52.06], [-1.87, -1.42, 50.37], [-3.93, 0.95, 50.37], [-0.85, 1.54, 48.67], [-3.93, 0.94, 47.0], [-1.88, -1.43, 45.3], [-0.85, 1.54, 45.3], [-3.93, 0.94, 43.61], [-0.85, 1.54, 41.93], [-1.87, -1.42, 40.24], [-3.93, 0.95, 40.24], [-0.85, 1.54, 38.54], [-4.09, 1.1, 36.74], [-1.87, -1.4, 36.08], [-0.85, 1.58, 35.23], [-3.66, 0.33, 33.4], [-9.06, 2.72, 57.26], [-7.0, 0.35, 55.47], [-5.98, 3.31, 55.45], [-9.06, 2.72, 53.76], [-5.98, 3.32, 52.06], [-7.01, 0.35, 50.37], [-9.06, 2.73, 50.37], [-5.98, 3.32, 48.67], [-9.06, 2.72, 47.0], [-7.01, 0.35, 45.3], [-5.98, 3.31, 45.3], [-9.06, 2.72, 43.61], [-5.98, 3.32, 41.93], [-7.01, 0.35, 40.24], [-9.06, 2.73, 40.24], [-5.98, 3.32, 38.54], [-8.82, 2.76, 36.67], [-7.06, 0.66, 34.06], [-5.93, 3.31, 35.38], [-1.91, 9.86, 33.3], [-4.96, 6.28, 57.26], [-2.9, 3.91, 55.47], [-1.87, 6.87, 55.45], [-4.95, 6.28, 53.76], [-1.88, 6.87, 52.06], [-2.9, 3.91, 50.37], [-4.96, 6.29, 50.37], [-1.87, 6.87, 48.67], [-4.96, 6.28, 47.0], [-2.9, 3.91, 45.3], [-1.88, 6.87, 45.3], [-4.95, 6.28, 43.61], [-1.88, 6.87, 41.93], [-2.9, 3.91, 40.24], [-4.96, 6.29, 40.24], [-1.87, 6.87, 38.54], [-5.03, 6.07, 36.7], [-3.04, 3.87, 34.17], [-1.88, 6.89, 35.16], [-4.6, 7.1, 33.34], [-8.04, -2.61, 57.26], [-5.98, -4.98, 55.47], [-4.95, -2.02, 55.45], [-8.03, -2.61, 53.76], [-4.96, -2.02, 52.06], [-5.98, -4.98, 50.37], [-8.04, -2.61, 50.37], [-4.95, -2.02, 48.67], [-8.04, -2.61, 47.0], [-5.98, -4.99, 45.3], [-4.96, -2.02, 45.3], [-8.04, -2.61, 43.61], [-4.96, -2.02, 41.93], [-5.98, -4.98, 40.24], [-8.04, -2.61, 40.24], [-4.95, -2.02, 38.54], [-8.03, -2.6, 36.7], [-7.88, 5.52, 34.16], [-4.96, -2.03, 35.3], [-7.96, -2.53, 33.38]], "largest_force_eV_per_A": 0.058}, "notes_on_the_results": {"warnings": ["Alone, the slab of SrIn₂P₂ has states deep in its gap, as a face that isn't fully reconstructed does. Its bare levels, the dipole and the work may therefore be far from a real surface's, and so may the line-up where the crystals hardly bond.", "The joined cell has next to no gap in r²SCAN, so the offsets depend on how the states there are filled."]}, "run_times": ["structure search with the learned potential PET-MAD and D3 (185 atoms): 172 s on 16 vCPUs (Intel Xeon).", "r²SCAN+rVV10 potentials and edges of a bulk crystal in our DFT code, 2 runs (8 to 10 atoms): 7 s each on 16 vCPUs (AMD EPYC, Intel Xeon).", "HSE06 band edges of a bulk crystal in our DFT code, 2 runs (8 to 10 atoms): 7 to 8 s each on 16 vCPUs (AMD EPYC).", "r²SCAN+rVV10 relaxation of a slab in our DFT code, 3 runs (80 to 185 atoms): 121 to 1,885 s each on 16 vCPUs (AMD EPYC).", "r²SCAN+rVV10 single point of a slab in our DFT code, 3 runs (80 to 185 atoms): 44 to 298 s each on 16 vCPUs (AMD EPYC)."]}